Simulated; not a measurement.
{"material": "Pm-3m SrHg(110) on P2₁/m TiS₃(001)", "family": "metals on semiconductors and insulators", "design": {"substrate": "TiS3", "film": "SrHg", "fit": 1}, "method": "One abrupt interface between two stoichiometric slabs in vacuum, at 0 K, with the film strained to the substrate. Indices are on the axes of each space group's standard setting. Each crystal was relaxed beforehand in r²SCAN+rVV10 in VASP. The learned potential PET-MAD ranked its faces and endings, and with D3 chose the arrangement, and but for magnetic metals and some other magnets set the film's thinning and inner displacements and each slab's far face, which DFT holds as they are. r²SCAN+rVV10 in our DFT code (PAW, 480 eV, dipole correction) relaxed up to 6 Å on each side of the interface, and the same atoms of each slab alone, for up to three pairs of endings. The values are those of the pair with the highest work of separation less the cost of its two cuts, which is the potential's less what the bare slabs gain in DFT. Band edges are those of the unstrained bulk crystals in HSE06, plus any spin–orbit shift from r²SCAN in VASP, lined up by the atoms' potentials in each slab's middle, and followed to the interface along any field there.", "check_against_measurements": {"summary": "The barriers were compared with published measurements on 249 pairs, whatever face was measured and with a pair's two barriers related by its measured gap, and were 0.45 eV off for electrons and 0.53 for holes (root mean square), with the largest misses on wide gaps. Their differences between two substrates under one metal beat predicting none, though for electrons only narrowly without the gaps of over 5 eV, but those between two metals on one substrate didn't: they were 0.44 eV off against 0.38, though 70% of those measured at 0.2 eV or more had the right sign. The works were compared with those of 62 pairs, mostly from liquid drops on ceramics or glass and then raised by 28% (the median by which the solid metals' calculated surface energies exceed their liquids' measured surface tensions), and were 0.76 J/m² too high on average, most of all on nitrides, SiC and diamond, and their differences were worse than predicting none (1.04 against 0.54 J/m²). The dipole is unchecked. Where two metals' barriers were calculated to differ by 0.65 eV or more, the measured difference was typically a third of that, so a ranking of metals is the calculation's, and may not hold in real contacts. The 25 electron barriers that were calculated at 0.6 eV or less, with 1.5 eV or more for holes, were 0.5 eV too low on average. About a fifth of the library was added after this comparison: most of its magnets, ordered alloys and semimetals, every crystal of over 24 atoms, and those with Pr, Nd or a noble gas. Eleven electron barriers with those metals, seven of them Cr's, were then 0.77 eV off, or 0.43 without Cr on BN, which was 2.2 eV too low. Three more were stopped unfinished.", "properties": {"electron barrier": {"bar": "missed, with an error in a change of substrate of 0.63 eV, against a bar of 0.40 and 1.31 for predicting no change", "least_change_taken_as_resolved": "0.65 eV"}, "hole barrier": {"bar": "missed, with an error in a change of substrate of 0.80 eV, against a bar of 0.40 and 1.71 for predicting no change", "least_change_taken_as_resolved": "0.8 eV"}}, "failed": {"a barrier's change between two metals on one substrate": "an error of 0.44 eV, against a bar of 0.40 and 0.38 for predicting no change", "work of separation": "an error in a change of 1.04 J/m², against a bar of 0.45 and 0.54 for predicting no change"}}, "known_limit": "Against measurements of liquid metals on crystals with a gap, this method's works of separation did worse than predicting no change. They are those of ideal, clean faces, and can be many times the measured ones, above all on diamond, SiC and nitrides.", "warnings": ["Nothing tests how far the two crystals would react in time, or whether this interface could be grown. Other faces, endings or oxygen contents can give very different values."], "caution": "Some of these results are doubtful; see the notes after them.", "substrate": {"formula": "TiS3", "space_group": "P2_1/m", "lattice_lengths_A": [4.988, 3.403, 8.81], "face": "(001)", "cells_in_the_ending": 1, "outer_planes_before_relaxing": "S₂, Ti at 1.5 Å, S at 2.4 Å", "on_the_relaxed_bare_face": "each element's outermost atom lies at a depth of 0.0 Å for S and 1.5 Å for Ti", "hse06_gap_eV": 1.09, "r2scan_rvv10_gap_without_spin_orbit_coupling_eV": 0.49, "spin_orbit_coupling_included": false, "bare_ionisation_energy_eV": 5.85, "bare_electron_affinity_eV": 4.76}, "film": {"formula": "SrHg", "space_group": "Pm-3m", "lattice_lengths_A": [3.949, 3.949, 3.949], "face": "(110)", "cells_in_the_ending": 1, "outer_planes_before_relaxing": "SrHg, SrHg at 2.8 Å", "on_the_relaxed_bare_face": "each element's outermost atom lies at a depth of 0.0 Å for Sr and 0.2 Å for Hg", "note": "The lattice lengths are the unstrained crystal's, and the bare levels the strained film's.", "bare_work_function_eV": 2.92}, "fit": "3 cells of SrHg(110) on 4 of TiS₃(001), with [1-11] along [010], in 67.9 Å² and 126 atoms; the film is strained by +3.1% and −0.5% in the plane and −0.7% along its normal", "values": {"electron_barrier_eV": 0.34, "hole_barrier_eV": 0.74, "work_of_separation_J_per_m2": 1.35, "shortest_distance_across_A": 2.8, "interface_dipole_eV": -2.19}, "standard_errors": {"electron_barrier_eV": 0.2, "hole_barrier_eV": 0.2, "interface_dipole_eV": 0.2}, "definitions": {"electron_barrier_eV": "The substrate's conduction edge less the Fermi level.", "hole_barrier_eV": "The Fermi level less the substrate's valence edge.", "work_of_separation_J_per_m2": "The energy to part the interface into two relaxed slabs, with the film still strained.", "shortest_distance_across_A": "The shortest distance between an atom of the substrate and one of the film.", "interface_dipole_eV": "How far joining raises the film's levels against the substrate's, from where a common vacuum level puts them.", "standard_errors": "Rough allowances for tied endings, a field in a slab, charge in r²SCAN's bands or a semimetal's gap on the k-mesh. They aren't statistical, and leave out the method's own error."}, "search": ["the learned potential PET-MAD, with D3's dispersion, relaxed 32 placings, and has a work of separation of 1.47 J/m² for this one", "TiS₃ ends, before relaxing and in one cell of its face, in S₂, Ti at 1.5 Å, S at 2.4 Å", "SrHg ends, before relaxing and in one cell of its face, in SrHg, SrHg at 2.8 Å"], "other_endings": [], "bonding": "shortest distance across 2.80 Å (Sr–S, the film's atom first); contacts within 1.17 times their covalent radii and 0.7 Å of both atoms' shortest: Sr–S 17.7 per nm² at 2.80–3.12 Å", "structure": {"cell_A": [[6.806, 0.0, 0.0], [0.0, 9.976, 0.0], [0.0, 0.0, 50.4]], "symbols": "S S Ti S S Ti S S S S Ti S S Ti S S S S Ti S S Ti S S S S Ti S S Ti S S S S Ti S S Ti S S S S Ti S S Ti S S S S Ti S S Ti S S S S Ti S S Ti S S S S Ti S S Ti S S S S Ti S S Ti S S S S Ti S S Ti S S S S Ti S S Ti S S Sr Hg Sr Hg Sr Hg Sr Hg Sr Hg Sr Hg Sr Hg Sr Hg Sr Hg Sr Hg Sr Hg Sr Hg Sr Hg Sr Hg Sr Hg", "substrate_atoms": 96, "positions_from_the_learned_potential_A": [[0.86, 4.88, 6.83], [0.84, 1.92, 6.83], [2.55, 0.9, 8.33], [2.55, 3.4, 9.23], [0.85, 0.9, 10.09], [0.85, 3.39, 10.99], [2.55, 2.37, 12.48], [2.55, 4.4, 12.51], [0.85, 1.03, 15.54], [0.85, 3.06, 15.57], [2.55, 2.03, 17.06], [2.55, 4.53, 17.95], [0.85, 2.03, 18.83], [0.85, 4.53, 19.73], [2.55, 3.51, 21.22], [2.55, 0.55, 21.24], [0.85, 2.17, 24.28], [0.85, 4.2, 24.3], [2.55, 3.17, 25.79], [2.54, 0.67, 26.73], [0.85, 3.16, 27.52], [0.83, 0.71, 28.49], [2.62, 4.29, 29.84], [2.53, 1.99, 29.91], [0.86, 9.86, 6.83], [0.84, 6.91, 6.83], [2.55, 5.89, 8.33], [2.55, 8.39, 9.23], [0.85, 5.89, 10.09], [0.85, 8.38, 10.99], [2.55, 7.36, 12.48], [2.55, 9.39, 12.51], [0.85, 6.02, 15.54], [0.85, 8.05, 15.57], [2.55, 7.02, 17.06], [2.55, 9.52, 17.95], [0.85, 7.02, 18.83], [0.85, 9.52, 19.73], [2.55, 8.49, 21.22], [2.55, 5.53, 21.24], [0.85, 7.16, 24.28], [0.85, 9.18, 24.3], [2.55, 8.16, 25.79], [2.58, 5.66, 26.73], [0.85, 8.15, 27.55], [0.88, 5.61, 28.49], [2.47, 9.53, 30.0], [2.56, 6.79, 29.95], [4.26, 4.88, 6.83], [4.25, 1.92, 6.83], [5.96, 0.9, 8.33], [5.96, 3.4, 9.23], [4.25, 0.9, 10.09], [4.25, 3.39, 10.99], [5.96, 2.37, 12.48], [5.96, 4.4, 12.51], [4.25, 1.03, 15.54], [4.25, 3.06, 15.57], [5.96, 2.03, 17.06], [5.96, 4.53, 17.95], [4.25, 2.03, 18.83], [4.25, 4.53, 19.73], [5.96, 3.51, 21.22], [5.96, 0.55, 21.24], [4.25, 2.17, 24.28], [4.25, 4.2, 24.3], [5.96, 3.17, 25.79], [5.93, 0.68, 26.73], [4.25, 3.16, 27.52], [4.23, 0.71, 28.53], [5.98, 4.32, 29.91], [5.89, 2.03, 29.84], [4.26, 9.86, 6.83], [4.25, 6.91, 6.83], [5.96, 5.89, 8.33], [5.96, 8.39, 9.23], [4.25, 5.89, 10.09], [4.25, 8.38, 10.99], [5.96, 7.36, 12.48], [5.96, 9.39, 12.51], [4.25, 6.02, 15.54], [4.25, 8.05, 15.57], [5.96, 7.02, 17.06], [5.96, 9.52, 17.95], [4.25, 7.02, 18.83], [4.25, 9.52, 19.73], [5.96, 8.49, 21.22], [5.96, 5.53, 21.24], [4.25, 7.16, 24.28], [4.25, 9.18, 24.3], [5.96, 8.16, 25.79], [5.97, 5.66, 26.73], [4.26, 8.15, 27.56], [4.29, 5.61, 28.54], [5.94, 9.52, 29.95], [6.04, 6.76, 30.0], [4.2, 8.15, 43.57], [0.79, 8.15, 43.39], [6.47, 6.49, 40.74], [5.34, 9.81, 40.83], [4.2, 8.15, 38.01], [0.8, 8.15, 38.01], [6.19, 6.42, 35.35], [5.61, 9.84, 35.01], [4.25, 8.15, 31.87], [0.83, 8.14, 33.19], [6.47, 1.5, 43.57], [3.06, 1.5, 43.39], [1.93, 9.81, 40.74], [0.8, 3.16, 40.83], [6.47, 1.5, 38.01], [3.06, 1.5, 38.01], [2.23, 9.88, 35.36], [0.78, 3.14, 35.03], [0.57, 1.13, 32.02], [3.85, 1.62, 32.62], [1.93, 4.82, 43.57], [5.33, 4.82, 43.39], [4.2, 3.16, 40.74], [3.07, 6.49, 40.83], [1.93, 4.83, 38.01], [5.33, 4.83, 38.01], [4.18, 3.18, 35.32], [2.81, 6.47, 35.03], [1.12, 5.2, 32.02], [4.66, 4.68, 32.61]], "relaxed_positions_A": [[0.86, 4.88, 6.83], [0.84, 1.92, 6.83], [2.55, 0.9, 8.33], [2.55, 3.4, 9.23], [0.85, 0.9, 10.09], [0.85, 3.39, 10.99], [2.55, 2.37, 12.48], [2.55, 4.4, 12.51], [0.85, 1.03, 15.54], [0.85, 3.06, 15.57], [2.55, 2.03, 17.06], [2.55, 4.53, 17.95], [0.85, 2.03, 18.83], [0.85, 4.53, 19.73], [2.55, 3.51, 21.22], [2.55, 0.55, 21.24], [0.85, 2.17, 24.28], [0.85, 4.2, 24.3], [2.55, 3.17, 25.79], [2.55, 0.68, 26.74], [0.85, 3.17, 27.52], [0.82, 0.73, 28.49], [2.61, 4.26, 29.82], [2.53, 2.04, 29.89], [0.86, 9.86, 6.83], [0.84, 6.91, 6.83], [2.55, 5.89, 8.33], [2.55, 8.39, 9.23], [0.85, 5.89, 10.09], [0.85, 8.38, 10.99], [2.55, 7.36, 12.48], [2.55, 9.39, 12.51], [0.85, 6.02, 15.54], [0.85, 8.05, 15.57], [2.55, 7.02, 17.06], [2.55, 9.52, 17.95], [0.85, 7.02, 18.83], [0.85, 9.52, 19.73], [2.55, 8.49, 21.22], [2.55, 5.53, 21.24], [0.85, 7.16, 24.28], [0.85, 9.18, 24.3], [2.55, 8.16, 25.79], [2.58, 5.66, 26.73], [0.85, 8.16, 27.55], [0.88, 5.61, 28.49], [2.44, 9.58, 30.02], [2.56, 6.75, 29.94], [4.26, 4.88, 6.83], [4.25, 1.92, 6.83], [5.96, 0.9, 8.33], [5.96, 3.4, 9.23], [4.25, 0.9, 10.09], [4.25, 3.39, 10.99], [5.96, 2.37, 12.48], [5.96, 4.4, 12.51], [4.25, 1.03, 15.54], [4.25, 3.06, 15.57], [5.96, 2.03, 17.06], [5.96, 4.53, 17.95], [4.25, 2.03, 18.83], [4.25, 4.53, 19.73], [5.96, 3.51, 21.22], [5.96, 0.55, 21.24], [4.25, 2.17, 24.28], [4.25, 4.2, 24.3], [5.96, 3.17, 25.79], [5.92, 0.68, 26.73], [4.25, 3.17, 27.52], [4.22, 0.74, 28.56], [5.98, 4.3, 29.89], [5.9, 2.07, 29.82], [4.26, 9.86, 6.83], [4.25, 6.91, 6.83], [5.96, 5.89, 8.33], [5.96, 8.39, 9.23], [4.25, 5.89, 10.09], [4.25, 8.38, 10.99], [5.96, 7.36, 12.48], [5.96, 9.39, 12.51], [4.25, 6.02, 15.54], [4.25, 8.05, 15.57], [5.96, 7.02, 17.06], [5.96, 9.52, 17.95], [4.25, 7.02, 18.83], [4.25, 9.52, 19.73], [5.96, 8.49, 21.22], [5.96, 5.53, 21.24], [4.25, 7.16, 24.28], [4.25, 9.18, 24.3], [5.96, 8.16, 25.79], [5.96, 5.66, 26.74], [4.25, 8.16, 27.58], [4.29, 5.6, 28.56], [5.95, 9.56, 29.94], [6.07, 6.73, 30.02], [4.2, 8.16, 43.51], [0.8, 8.16, 43.33], [6.47, 6.5, 40.68], [5.34, 9.83, 40.77], [4.2, 8.16, 37.95], [0.8, 8.16, 37.95], [6.25, 6.45, 35.31], [5.56, 9.85, 34.99], [4.25, 8.15, 31.76], [0.84, 8.15, 33.05], [6.47, 1.51, 43.51], [3.07, 1.51, 43.33], [1.94, 9.83, 40.68], [0.8, 3.18, 40.77], [6.47, 1.51, 37.95], [3.07, 1.51, 37.95], [2.16, 9.87, 35.32], [0.79, 3.16, 35.01], [0.6, 1.16, 31.98], [3.95, 1.6, 32.6], [1.93, 4.84, 43.51], [5.33, 4.83, 43.33], [4.2, 3.18, 40.68], [3.07, 6.5, 40.77], [1.93, 4.84, 37.95], [5.34, 4.84, 37.95], [4.19, 3.19, 35.31], [2.86, 6.48, 35.01], [1.1, 5.16, 31.99], [4.57, 4.71, 32.58]], "largest_force_eV_per_A": 0.016}, "notes_on_the_results": {"warnings": ["The Fermi level has reached r²SCAN's own conduction band, whose carriers hold it back, so the barriers are less sure. The edges are read just behind the relaxed atoms."]}, "run_times": ["structure search with the learned potential PET-MAD and D3 (126 atoms): 247 s on 16 vCPUs (AMD EPYC).", "r²SCAN+rVV10 potentials and edges of a bulk crystal in our DFT code (8 atoms): 4 s on 16 vCPUs (AMD EPYC).", "HSE06 band edges of a bulk crystal in our DFT code (8 atoms): 6 s on 16 vCPUs (AMD EPYC).", "r²SCAN+rVV10 relaxation of a slab in our DFT code, 3 runs (30 to 126 atoms): 18 to 555 s each on 16 vCPUs (Intel Xeon).", "r²SCAN+rVV10 single point of a slab in our DFT code, 3 runs (30 to 126 atoms): 62 to 335 s each on 16 vCPUs (Intel Xeon)."]}